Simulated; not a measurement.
{"formula": "BaPdGa3", "space_group": "Cmcm", "property": "Bader charges", "method": {"name": "r²SCAN, with Bader's analysis of the density", "program": "our DFT code", "known_error": "In our tests on over 100 crystals, our DFT code's and VASP's mean charges of an element differed by 0.01 e in the median, and by about 0.3 e at most, in perchlorates, where our DFT code's match a calculation with all the electrons."}, "notes": ["Sites are numbered by element in the order of the structure's list, and are given only where an element's atoms differ by 0.05 e or more.", "A Bader charge is not an oxidation state: in a salt it's usually smaller, and in an alloy it also counts how the atoms share the space.", "Our own script averages the atoms' charges, and gives any maximum of the density on a bond between two like atoms of a non-metal or metalloid to those atoms.", "Electrons between the atoms, as in an electride, count as an atom's unless the density has a maximum there."], "structure": {"cell": {"a": 6.555, "b": 10.714, "c": 6.175}, "sites": [["Ba", "4c", 0, 0.2373, 0.25], ["Pd", "4c", 0, 0.8968, 0.25], ["Ga", "4c", 0, 0.6512, 0.25], ["Ga", "8e", 0.2722, 0, 0]], "relaxed_in": "r²SCAN", "starting_structure": "a guess, made by putting other elements into another crystal's structure, and relaxing or resizing it with learned potentials"}, "values": {"mean_charges_e": {"Ba": 1.22, "Pd": -0.85, "Ga": -0.13}, "charges_of_unlike_sites_e": {"Ga1": -0.34, "Ga2": -0.02}, "mean_basin_volumes_Å3": {"Ba": 25.2, "Pd": 23.6, "Ga": 19.9}}, "ground_state": {"method": "r²SCAN", "program": "our DFT code", "energy_above_hull_meV_per_atom": 5, "magnetic_order": "none"}, "run_times": {"this_property": ["Our DFT code, r²SCAN single point with Bader charges (10 atoms, 384 k-points): 45 s on 4 vCPUs (AMD EPYC)."]}}